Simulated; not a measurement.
{"material": "Pm-3m CsAu(110) on I-42d AgGaS₂(101)", "family": "junctions of semiconductors and insulators", "design": {"substrate": "AgGaS2", "film": "CsAu", "fit": 1}, "method": "One abrupt interface between two stoichiometric slabs in vacuum, at 0 K, with the film strained to the substrate. Indices are on the axes of each space group's standard setting. Each crystal was relaxed beforehand in r²SCAN+rVV10 in VASP. The learned potential PET-MAD ranked its faces and endings, and with D3 chose the arrangement, and but for magnetic metals and some other magnets set the film's thinning and inner displacements and each slab's far face, which DFT holds as they are. r²SCAN+rVV10 in our DFT code (PAW, 480 eV, dipole correction) relaxed up to 6 Å on each side of the interface, and the same atoms of each slab alone, for up to three pairs of endings. The values are those of the pair with the highest work of separation less the cost of its two cuts, which is the potential's less what the bare slabs gain in DFT. Band edges are those of the unstrained bulk crystals in HSE06, plus any spin–orbit shift from r²SCAN in VASP, lined up by the atoms' potentials in each slab's middle, and followed to the interface along any field there.", "check_against_measurements": {"summary": "The valence offsets were compared with published measurements on 103 pairs, whatever face was measured, and the conduction offsets on 40, many of them derived from measured gaps. They were 0.91 and 0.93 eV off (root mean square). Half of the valence offsets were within 0.38 eV, but 19 missed by over 1 eV, and the worst by 3.9 eV. Sorted afterwards, those with a face that is said to be made neutral by a partly filled plane, or with a warning of a field, did no better than predicting no change, and those with a gap of over 6 eV were about 1.2 eV off. The work and the dipole are unchecked. About a fifth of the library was added after this comparison: most of its magnets, ordered alloys and semimetals, every crystal of over 24 atoms, and those with Pr, Nd or a noble gas.", "properties": {"valence offset": {"bar": "missed, with a mean error in a change of 0.92 eV, against a bar of 0.35 and 1.76 for predicting no change", "least_change_taken_as_resolved": "0.95 eV"}, "conduction offset": {"bar": "missed, with a mean error in a change of 0.70 eV, against a bar of 0.35 and 1.42 for predicting no change", "least_change_taken_as_resolved": "0.95 eV"}}}, "known_limit": "Our DFT code often warns that a k-mesh, which is shifted off Γ, lacks the crystal's symmetry. For 107 bulk crystals with that warning, the HSE06 gaps were within 0.1 eV of VASP's. Its effect on the slabs is untested.", "warnings": ["Nothing tests how far the two crystals would react in time, or whether this interface could be grown. Other faces, endings or oxygen contents can give very different values."], "caution": "Some of these results are doubtful; see the notes after them.", "substrate": {"formula": "AgGaS2", "space_group": "I-42d", "lattice_lengths_A": [5.735, 5.735, 10.313], "face": "(101)", "cells_in_the_ending": 1, "outer_planes_before_relaxing": "S, Ga at 0.4 Å, S at 1.1 Å, Ga at 1.7 Å", "on_the_relaxed_bare_face": "each element's outermost atom lies at a depth of 0.0 Å for S, 1.0 Å for Ga and 2.8 Å for Ag", "hse06_gap_eV": 2.27, "r2scan_rvv10_gap_without_spin_orbit_coupling_eV": 1.56, "spin_orbit_coupling_included": true, "bare_ionisation_energy_eV": 6.58, "bare_electron_affinity_eV": 4.31}, "film": {"formula": "CsAu", "space_group": "Pm-3m", "lattice_lengths_A": [4.21, 4.21, 4.21], "face": "(110)", "cells_in_the_ending": 1, "outer_planes_before_relaxing": "CsAu, CsAu at 3.0 Å", "on_the_relaxed_bare_face": "each element's outermost atom lies at a depth of 0.0 Å for Cs and 0.2 Å for Au", "note": "The lattice lengths are the unstrained crystal's, and the bare levels the strained film's.", "hse06_gap_eV": 1.07, "r2scan_rvv10_gap_without_spin_orbit_coupling_eV": 1.21, "spin_orbit_coupling_included": true, "bare_ionisation_energy_eV": 3.43, "bare_electron_affinity_eV": 2.36}, "fit": "4 cells of CsAu(110) on 3 of AgGaS₂(101), with [1-1-2] along [1-3-1], in 101.5 Å² and 184 atoms; the film is strained by +2.2% and −0.9% in the plane and −0.6% along its normal", "values": {"valence_offset_eV": 0.92, "conduction_offset_eV": -0.28, "work_of_separation_J_per_m2": 0.72, "shortest_distance_across_A": 2.47, "interface_dipole_eV": -2.24, "alignment": "straddling (type I), with the lower conduction edge in CsAu and the higher valence edge in CsAu"}, "standard_errors": {"work_of_separation_J_per_m2": 0.02, "valence_offset_eV": 0.16, "conduction_offset_eV": 0.16, "interface_dipole_eV": 0.34, "shortest_distance_across_A": 0.09}, "definitions": {"valence_offset_eV": "The film's valence edge less the substrate's.", "conduction_offset_eV": "The film's conduction edge less the substrate's.", "work_of_separation_J_per_m2": "The energy to part the interface into two relaxed slabs, with the film still strained.", "shortest_distance_across_A": "The shortest distance between an atom of the substrate and one of the film.", "interface_dipole_eV": "How far joining raises the film's levels against the substrate's, from where a common vacuum level puts them.", "standard_errors": "Rough allowances for tied endings, a field in a slab, charge in r²SCAN's bands or a semimetal's gap on the k-mesh. They aren't statistical, and leave out the method's own error."}, "search": ["the learned potential PET-MAD, with D3's dispersion, relaxed 32 placings of 2 pairs of endings, and has a work of separation of 0.73 J/m² for this one", "AgGaS₂ ends, before relaxing and in one cell of its face, in S, Ga at 0.4 Å, S at 1.1 Å, Ga at 1.7 Å", "CsAu ends, before relaxing and in one cell of its face, in CsAu, CsAu at 3.0 Å"], "other_endings": ["in the same DFT with AgGaS₂ ending in Ag, S at 0.6 Å, Ag at 1.3 Å, S at 2.1 Å, which ranks 0.03 J/m² behind: valence offset +1.24 eV, conduction offset +0.04 eV, dipole −1.55 eV and work of separation 0.68 J/m², with a bare ionisation energy of 6.22 eV for AgGaS₂ and Au–Ag nearest across (its joined cell's furthest atom, of Ag, moved 1.69 Å; less sure, for a rearranged joined cell)", "another pair of endings ties with the first, in this ranking or in the potential's alone, so its values could have come first"], "bonding": "shortest distance across 2.47 Å (Au–Ga, the film's atom first); contacts within 1.17 times their covalent radii and 0.7 Å of both atoms' shortest: Au–Ga 2.0 per nm² at 2.47–2.49 Å, Cs–S 11.8 per nm² at 3.31–3.97 Å, Cs–Ga 2.0 per nm² at 3.73–4.05 Å", "structure": {"cell_A": [[8.602, 5.9, 0.0], [-8.602, 5.9, 0.0], [0.0, 0.0, 60.48]], "symbols": "Ag S Ag S Ga S Ga S Ag S Ag S Ga S Ga S Ag S Ag S Ga S Ga S Ag S Ag S Ga S Ga S Ag S Ag S Ga S Ga S Ag S Ag S Ga S Ga S Ag S Ag S Ga S Ga S Ag S Ag S Ga S Ga S Ag S Ag S Ga S Ga S Ag S Ag S Ga S Ga S Ag S Ag S Ga S Ga S Ag S Ag S Ga S Ga S Ag S Ag S Ga S Ga S Ag S Ag S Ga S Ga S Ag S Ag S Ga S Ga S Cs Au Cs Au Cs Au Cs Au Cs Au Cs Au Cs Au Cs Au Cs Au Cs Au Cs Au Cs Au Cs Au Cs Au Cs Au Cs Au Cs Au Cs Au Cs Au Cs Au Cs Au Cs Au Cs Au Cs Au Cs Au Cs Au Cs Au Cs Au Cs Au Cs Au Cs Au Cs Au", "substrate_atoms": 120, "positions_from_the_learned_potential_A": [[-0.18, 10.18, 7.11], [-4.86, 5.69, 6.64], [2.59, 7.01, 7.89], [1.55, 9.27, 8.42], [-5.65, 5.21, 8.68], [-1.19, 6.99, 9.41], [-0.0, 8.84, 10.06], [-4.31, 4.65, 10.48], [2.89, 6.56, 11.28], [1.22, 8.38, 11.93], [-5.73, 4.3, 12.55], [-1.43, 6.23, 13.37], [-0.0, 7.95, 13.81], [-4.08, 3.87, 14.43], [-0.0, 11.59, 15.06], [1.43, 7.41, 15.5], [2.87, 9.34, 16.31], [-7.39, 5.26, 16.94], [-0.0, 7.09, 17.57], [-4.3, 3.12, 18.38], [-0.0, 10.73, 18.82], [1.65, 6.66, 19.44], [2.87, 8.48, 20.07], [1.43, 10.2, 20.51], [-0.0, 6.23, 21.32], [-1.65, 8.05, 21.95], [-0.0, 9.87, 22.58], [1.43, 5.9, 23.39], [2.87, 7.62, 23.83], [1.65, 9.44, 24.46], [-5.73, 5.37, 25.08], [-1.4, 7.1, 25.52], [0.11, 8.97, 26.41], [-4.54, 4.88, 26.98], [2.79, 6.88, 27.57], [1.35, 8.69, 28.59], [-5.71, 4.44, 28.89], [-1.22, 6.3, 29.59], [-0.01, 8.15, 30.41], [-4.39, 3.97, 30.68], [2.69, 4.28, 7.11], [6.6, 5.69, 6.64], [-3.15, 7.01, 7.89], [4.42, 3.37, 8.42], [5.82, 5.21, 8.68], [-6.92, 6.99, 9.41], [2.86, 2.94, 10.06], [-1.44, 10.55, 10.48], [-2.85, 6.56, 11.28], [-4.52, 8.38, 11.93], [5.73, 4.3, 12.55], [-7.17, 6.23, 13.37], [2.87, 2.05, 13.81], [-1.22, 9.77, 14.43], [2.87, 5.69, 15.06], [-4.3, 7.41, 15.5], [-2.87, 9.34, 16.31], [4.08, 5.26, 16.94], [-5.73, 7.09, 17.57], [-1.43, 9.02, 18.38], [2.87, 4.83, 18.82], [-4.08, 6.66, 19.44], [-2.87, 8.48, 20.07], [4.3, 4.3, 20.51], [-5.73, 6.23, 21.32], [1.22, 2.15, 21.95], [2.87, 3.97, 22.58], [-4.3, 5.9, 23.39], [-2.87, 7.62, 23.83], [4.52, 3.54, 24.46], [5.73, 5.37, 25.08], [1.44, 1.19, 25.53], [2.88, 3.1, 26.4], [7.02, 4.95, 26.91], [-2.72, 6.52, 27.58], [-4.05, 8.62, 28.29], [5.8, 4.67, 28.8], [-6.92, 6.32, 29.5], [2.51, 2.44, 29.1], [-1.54, 9.97, 30.53], [-3.05, 4.28, 7.11], [0.87, 5.69, 6.64], [-0.28, 1.11, 7.89], [-1.32, 3.37, 8.42], [0.08, 5.21, 8.68], [4.55, 6.99, 9.41], [-2.87, 2.94, 10.06], [1.43, 4.65, 10.48], [0.02, 0.66, 11.28], [-1.65, 2.48, 11.93], [-0.0, 4.3, 12.55], [4.3, 6.23, 13.37], [-2.87, 2.05, 13.81], [1.65, 3.87, 14.43], [-2.87, 5.69, 15.06], [-1.43, 1.51, 15.5], [-0.0, 3.44, 16.31], [-1.65, 5.26, 16.94], [5.73, 7.09, 17.57], [1.43, 3.12, 18.38], [-2.87, 4.83, 18.82], [7.39, 6.66, 19.44], [-0.0, 2.58, 20.07], [-1.43, 4.3, 20.51], [5.73, 6.23, 21.32], [4.08, 8.05, 21.95], [-2.87, 3.97, 22.58], [7.17, 5.9, 23.39], [-0.0, 1.72, 23.83], [-1.22, 3.54, 24.46], [-0.0, 5.37, 25.08], [4.29, 7.08, 25.54], [-2.83, 3.09, 26.34], [1.23, 4.96, 26.94], [0.0, 0.9, 27.62], [-1.43, 2.8, 28.45], [-0.01, 4.58, 28.83], [4.45, 6.38, 29.44], [-2.95, 2.3, 30.1], [1.62, 4.04, 30.32], [0.04, 7.1, 53.84], [-2.11, 4.15, 53.64], [0.04, 4.15, 50.8], [-2.12, 7.1, 50.89], [0.04, 7.1, 47.89], [-2.11, 4.15, 47.89], [0.04, 4.15, 44.93], [-2.11, 7.1, 44.93], [0.04, 7.1, 41.97], [-2.11, 4.15, 41.97], [0.04, 4.15, 39.02], [-2.11, 7.1, 39.02], [0.27, 7.18, 36.23], [-2.04, 4.49, 36.13], [-0.38, 4.8, 32.88], [-1.5, 9.69, 34.84], [4.34, 7.1, 53.84], [2.19, 4.15, 53.64], [4.34, 4.15, 50.8], [2.18, 7.1, 50.89], [4.34, 7.1, 47.89], [2.19, 4.15, 47.89], [4.34, 4.15, 44.93], [2.19, 7.1, 44.93], [4.34, 7.1, 41.97], [2.19, 4.15, 41.97], [4.34, 4.15, 39.02], [2.19, 7.1, 39.02], [4.26, 7.86, 35.38], [2.48, 4.55, 35.82], [4.45, 5.09, 32.58], [-0.39, 8.33, 32.86], [-4.26, 7.1, 53.84], [2.19, 10.05, 53.64], [-4.26, 4.15, 50.8], [-6.42, 7.1, 50.89], [-4.26, 7.1, 47.89], [2.19, 10.05, 47.89], [-4.26, 4.15, 44.93], [-6.41, 7.1, 44.93], [-4.26, 7.1, 41.97], [2.19, 10.05, 41.97], [-4.26, 4.15, 39.02], [-6.41, 7.1, 39.02], [-4.06, 7.42, 36.05], [-6.48, 4.59, 36.18], [-3.65, 7.21, 31.61], [2.32, 2.63, 33.67], [0.04, 1.2, 53.84], [-2.11, 10.05, 53.64], [0.04, 10.05, 50.8], [6.48, 7.1, 50.89], [0.04, 1.2, 47.89], [-2.11, 10.05, 47.89], [0.04, 10.05, 44.93], [6.49, 7.1, 44.93], [0.04, 1.2, 41.97], [-2.11, 10.05, 41.97], [0.04, 10.05, 39.02], [6.49, 7.1, 39.02], [0.18, 1.66, 36.04], [6.32, 5.43, 36.75], [-7.51, 5.37, 32.65], [-1.84, 1.76, 32.24]], "relaxed_positions_A": [[-0.18, 10.18, 7.11], [-4.86, 5.69, 6.64], [2.59, 7.01, 7.89], [1.55, 9.27, 8.42], [-5.65, 5.21, 8.68], [-1.19, 6.99, 9.41], [-0.0, 8.84, 10.06], [-4.31, 4.65, 10.48], [2.89, 6.56, 11.28], [1.22, 8.38, 11.93], [-5.73, 4.3, 12.55], [-1.43, 6.23, 13.37], [0.0, 7.95, 13.81], [-4.08, 3.87, 14.43], [0.0, 11.59, 15.06], [1.43, 7.41, 15.5], [2.87, 9.34, 16.31], [-7.39, 5.26, 16.94], [0.0, 7.09, 17.57], [-4.3, 3.12, 18.38], [0.0, 10.73, 18.82], [1.65, 6.66, 19.44], [2.87, 8.48, 20.07], [1.43, 10.2, 20.51], [0.0, 6.23, 21.32], [-1.65, 8.05, 21.95], [0.0, 9.87, 22.58], [1.43, 5.9, 23.39], [2.87, 7.62, 23.83], [1.65, 9.44, 24.46], [-5.73, 5.37, 25.08], [-1.4, 7.1, 25.51], [0.1, 8.96, 26.44], [-4.53, 4.89, 26.97], [2.78, 6.85, 27.59], [1.36, 8.68, 28.59], [-5.7, 4.43, 28.88], [-1.19, 6.29, 29.59], [0.04, 8.12, 30.47], [-4.35, 3.97, 30.65], [2.69, 4.28, 7.11], [6.6, 5.69, 6.64], [-3.15, 7.01, 7.89], [4.42, 3.37, 8.42], [5.82, 5.21, 8.68], [-6.92, 6.99, 9.41], [2.86, 2.94, 10.06], [-1.44, 10.55, 10.48], [-2.85, 6.56, 11.28], [-4.52, 8.38, 11.93], [5.73, 4.3, 12.55], [-7.17, 6.23, 13.37], [2.87, 2.05, 13.81], [-1.22, 9.77, 14.43], [2.87, 5.69, 15.06], [-4.3, 7.41, 15.5], [-2.87, 9.34, 16.31], [4.08, 5.26, 16.94], [-5.73, 7.09, 17.57], [-1.43, 9.02, 18.38], [2.87, 4.83, 18.82], [-4.08, 6.66, 19.44], [-2.87, 8.48, 20.07], [4.3, 4.3, 20.51], [-5.73, 6.23, 21.32], [1.22, 2.15, 21.95], [2.87, 3.97, 22.58], [-4.3, 5.9, 23.39], [-2.87, 7.62, 23.83], [4.52, 3.54, 24.46], [5.73, 5.37, 25.08], [1.44, 1.19, 25.53], [2.92, 3.08, 26.42], [7.0, 4.93, 26.91], [-2.7, 6.51, 27.59], [-4.05, 8.61, 28.32], [5.81, 4.66, 28.83], [-6.92, 6.3, 29.5], [2.53, 2.41, 29.15], [-1.53, 9.95, 30.55], [-3.05, 4.28, 7.11], [0.87, 5.69, 6.64], [-0.28, 1.11, 7.89], [-1.32, 3.37, 8.42], [0.08, 5.21, 8.68], [4.55, 6.99, 9.41], [-2.87, 2.94, 10.06], [1.43, 4.65, 10.48], [0.02, 0.66, 11.28], [-1.65, 2.48, 11.93], [0.0, 4.3, 12.55], [4.3, 6.23, 13.37], [-2.87, 2.05, 13.81], [1.65, 3.87, 14.43], [-2.87, 5.69, 15.06], [-1.43, 1.51, 15.5], [0.0, 3.44, 16.31], [-1.65, 5.26, 16.94], [5.73, 7.09, 17.57], [1.43, 3.12, 18.38], [-2.87, 4.83, 18.82], [7.39, 6.66, 19.44], [0.0, 2.58, 20.07], [-1.43, 4.3, 20.51], [5.73, 6.23, 21.32], [4.08, 8.05, 21.95], [-2.87, 3.97, 22.58], [7.17, 5.9, 23.39], [0.0, 1.72, 23.83], [-1.22, 3.54, 24.46], [0.0, 5.37, 25.08], [4.29, 7.07, 25.53], [-2.84, 3.08, 26.35], [1.22, 4.93, 26.94], [-0.01, 0.86, 27.63], [-1.42, 2.8, 28.43], [-0.01, 4.57, 28.84], [4.46, 6.37, 29.45], [-2.94, 2.3, 30.06], [1.62, 4.02, 30.33], [0.03, 7.17, 53.8], [-2.12, 4.22, 53.61], [0.03, 4.22, 50.76], [-2.13, 7.17, 50.86], [0.03, 7.17, 47.86], [-2.12, 4.22, 47.86], [0.03, 4.22, 44.9], [-2.12, 7.17, 44.9], [0.03, 7.17, 41.94], [-2.12, 4.22, 41.94], [0.03, 4.22, 38.98], [-2.12, 7.17, 38.98], [0.23, 7.22, 36.26], [-2.08, 4.51, 36.07], [-0.33, 4.83, 32.93], [-1.56, 9.69, 34.84], [4.33, 7.17, 53.8], [2.18, 4.22, 53.61], [4.33, 4.22, 50.76], [2.17, 7.17, 50.86], [4.33, 7.17, 47.86], [2.18, 4.22, 47.86], [4.33, 4.22, 44.9], [2.18, 7.17, 44.9], [4.33, 7.17, 41.94], [2.18, 4.22, 41.94], [4.33, 4.22, 38.98], [2.18, 7.17, 38.98], [4.2, 7.87, 35.42], [2.44, 4.56, 35.72], [4.49, 5.09, 32.63], [-0.41, 8.32, 32.91], [-4.27, 7.17, 53.8], [2.18, 10.12, 53.61], [-4.27, 4.22, 50.76], [-6.43, 7.17, 50.86], [-4.27, 7.17, 47.86], [2.18, 10.12, 47.86], [-4.27, 4.22, 44.9], [-6.42, 7.17, 44.9], [-4.27, 7.17, 41.94], [2.18, 10.12, 41.94], [-4.27, 4.22, 38.98], [-6.42, 7.17, 38.98], [-4.09, 7.45, 36.06], [-6.52, 4.62, 36.14], [-3.59, 7.17, 31.69], [2.33, 2.6, 33.6], [0.03, 1.27, 53.8], [-2.12, 10.12, 53.61], [0.03, 10.12, 50.76], [6.48, 7.17, 50.86], [0.03, 1.27, 47.86], [-2.12, 10.12, 47.86], [0.03, 10.12, 44.9], [6.48, 7.17, 44.9], [0.03, 1.27, 41.94], [-2.12, 10.12, 41.94], [0.03, 10.12, 38.98], [6.48, 7.17, 38.98], [0.2, 1.7, 36.05], [6.32, 5.51, 36.71], [-7.5, 5.31, 32.67], [-1.75, 1.76, 32.16]], "largest_force_eV_per_A": 0.03}, "notes_on_the_results": {"warnings": ["The joined cell has rearranged, moving an atom of Cs in CsAu by 3.3 Å, and another search could end elsewhere.", "The crystals have begun to react or mix, and the values include that. These atoms have lost at least half of their shortest bonds to their own crystal, and are bonded to the other: 1 Cs of CsAu (from Au to S)."]}, "run_times": ["structure search with the learned potential PET-MAD and D3 (184 atoms): 510 s on 16 vCPUs (AMD EPYC).", "r²SCAN+rVV10 potentials and edges of a bulk crystal in our DFT code, 2 runs (2 to 8 atoms): 4 to 6 s each on 16 vCPUs (AMD EPYC).", "HSE06 band edges of a bulk crystal in our DFT code, 2 runs (2 to 8 atoms): 5 to 11 s each on 16 vCPUs (AMD EPYC).", "r²SCAN+rVV10 relaxation of a slab in our DFT code, 5 runs (64 to 184 atoms): 61 to 927 s each on 16 vCPUs (AMD EPYC, Intel Xeon).", "r²SCAN+rVV10 single point of a slab in our DFT code, 5 runs (64 to 184 atoms): 56 to 215 s each on 16 vCPUs (Intel Xeon)."]}